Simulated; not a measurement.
{"material": "Fm-3m CrN(100) on C2/m Ga₂O₃(100)", "family": "junctions of semiconductors and insulators", "design": {"substrate": "Ga2O3", "film": "CrN", "fit": 1}, "method": "One abrupt interface between two stoichiometric slabs in vacuum, at 0 K, with the film strained to the substrate. Indices are on the axes of each space group's standard setting. Each crystal was relaxed beforehand in r²SCAN+rVV10 in VASP. The learned potential PET-MAD ranked its faces and endings, and with D3 chose the arrangement, and but for magnetic metals and some other magnets set the film's thinning and inner displacements and each slab's far face, which DFT holds as they are. r²SCAN+rVV10 in our DFT code (PAW, 480 eV, dipole correction) relaxed up to 6 Å on each side of the interface, and the same atoms of each slab alone, for up to three pairs of endings. The values are those of the pair with the highest work of separation less the cost of its two cuts, which is the potential's less what the bare slabs gain in DFT. Band edges are those of the unstrained bulk crystals in HSE06, plus any spin–orbit shift from r²SCAN in VASP, lined up by the atoms' potentials in each slab's middle, and followed to the interface along any field there.", "check_against_measurements": {"summary": "The valence offsets were compared with published measurements on 103 pairs, whatever face was measured, and the conduction offsets on 40, many of them derived from measured gaps. They were 0.91 and 0.93 eV off (root mean square). Half of the valence offsets were within 0.38 eV, but 19 missed by over 1 eV, and the worst by 3.9 eV. Sorted afterwards, those with a face that is said to be made neutral by a partly filled plane, or with a warning of a field, did no better than predicting no change, and those with a gap of over 6 eV were about 1.2 eV off. The work and the dipole are unchecked. About a fifth of the library was added after this comparison: most of its magnets, ordered alloys and semimetals, every crystal of over 24 atoms, and those with Pr, Nd or a noble gas.", "properties": {"valence offset": {"bar": "missed, with a mean error in a change of 0.92 eV, against a bar of 0.35 and 1.76 for predicting no change", "least_change_taken_as_resolved": "0.95 eV"}, "conduction offset": {"bar": "missed, with a mean error in a change of 0.70 eV, against a bar of 0.35 and 1.42 for predicting no change", "least_change_taken_as_resolved": "0.95 eV"}}}, "known_limit": "Our DFT code often warns that a k-mesh, which is shifted off Γ, lacks the crystal's symmetry. For 107 bulk crystals with that warning, the HSE06 gaps were within 0.1 eV of VASP's. Its effect on the slabs is untested.", "warnings": ["Real CrN has another antiferromagnetic order than this one.", "HSE06 can miss a magnet's gap by over 1 eV. It makes those of iron(III)'s and chromium(III)'s oxides too wide, and those of manganese(II)'s compounds too narrow.", "Nothing tests how far the two crystals would react in time, or whether this interface could be grown. Other faces, endings or oxygen contents can give very different values."], "caution": "Some of these results are doubtful; see the notes after them.", "substrate": {"formula": "Ga2O3", "space_group": "C2/m", "lattice_lengths_A": [12.235, 3.04, 5.807], "face": "(100)", "cells_in_the_ending": 1, "outer_planes_before_relaxing": "GaO₂, Ga at 1.0 Å, O₂ at 2.1 Å", "on_the_relaxed_bare_face": "each element's outermost atom lies at a depth of 0.0 Å for O and 0.3 Å for Ga", "hse06_gap_eV": 4.17, "r2scan_rvv10_gap_without_spin_orbit_coupling_eV": 2.97, "spin_orbit_coupling_included": true, "bare_ionisation_energy_eV": 8.14, "bare_electron_affinity_eV": 3.97}, "film": {"formula": "CrN", "space_group": "Fm-3m", "lattice_lengths_A": [4.15, 4.15, 4.15], "face": "(100)", "cells_in_the_ending": 1, "outer_planes_before_relaxing": "Cr₂N₂, Cr₂N₂ at 2.1 Å", "on_the_relaxed_bare_face": "each element's outermost atom lies at a depth of 0.0 Å for N and 0.1 Å for Cr", "space_group_note": "The group is that without the spins. The cell was relaxed in a magnetic order of lower symmetry.", "note": "The lattice lengths are the unstrained crystal's, and the bare levels the strained film's.", "hse06_gap_eV": 1.62, "r2scan_rvv10_gap_without_spin_orbit_coupling_eV": 0.29, "spin_orbit_coupling_included": false, "bare_ionisation_energy_eV": 5.0, "bare_electron_affinity_eV": 3.38}, "fit": "1 cell of CrN(100) on 1 of Ga₂O₃(100), with [011] along [010], in 17.7 Å² and 84 atoms; the film is strained by +1.8% and +0.7% in the plane and −1.4% along its normal", "values": {"valence_offset_eV": 3.14, "conduction_offset_eV": 0.59, "work_of_separation_J_per_m2": 2.72, "shortest_distance_across_A": 2.02, "interface_dipole_eV": -0.0, "alignment": "staggered (type II), with the lower conduction edge in Ga₂O₃ and the higher valence edge in CrN"}, "standard_errors": {"valence_offset_eV": 0.2, "conduction_offset_eV": 0.2, "interface_dipole_eV": 0.2}, "definitions": {"valence_offset_eV": "The film's valence edge less the substrate's.", "conduction_offset_eV": "The film's conduction edge less the substrate's.", "work_of_separation_J_per_m2": "The energy to part the interface into two relaxed slabs, with the film still strained.", "shortest_distance_across_A": "The shortest distance between an atom of the substrate and one of the film.", "interface_dipole_eV": "How far joining raises the film's levels against the substrate's, from where a common vacuum level puts them.", "standard_errors": "Rough allowances for tied endings, a field in a slab, charge in r²SCAN's bands or a semimetal's gap on the k-mesh. They aren't statistical, and leave out the method's own error."}, "search": ["the learned potential PET-MAD, with D3's dispersion, relaxed 32 placings, and has a work of separation of 2.89 J/m² for this one", "Ga₂O₃ ends, before relaxing and in one cell of its face, in GaO₂, Ga at 1.0 Å, O₂ at 2.1 Å", "CrN ends, before relaxing and in one cell of its face, in Cr₂N₂, Cr₂N₂ at 2.1 Å", "the potential has no spin, and was given Al in place of Cr", "in the search, magnetic CrN kept its bulk's structure throughout"], "other_endings": [], "bonding": "shortest distance across 2.02 Å (N–Ga, the film's atom first); contacts within 1.17 times their covalent radii and 0.7 Å of both atoms' shortest: N–Ga 5.7 per nm² at 2.02 Å, Cr–O 11.3 per nm² at 2.06–2.07 Å", "magnetism": ["bulk CrN is antiferromagnetic, with 2.8 µB on Cr, which came lowest from 3 collinear starts in VASP's r²SCAN before it was relaxed, by 23 meV for each magnetic atom; longer and non-collinear orders weren't tried, and the real crystal's may differ", "in our DFT code's spheres, which differ from VASP's, its magnetic atoms nearest the interface have 2.3 to 2.4 µB on Cr, against 2.3 µB on Cr at the bare face; inside the slab they have 2.3 to 2.4 µB on Cr", "CrN's cells are counted as magnetic ones, and its slab's moments needn't cancel", "with spins started as in the bulk, the joined cell has 0.0 µB, and its parts 0.0"], "moments_of_the_structures_atoms_bohr_magnetons": [-0.0, -0.0, -0.0, -0.0, -0.0, -0.0, -0.0, -0.0, 0.0, -0.0, -0.0, -0.0, -0.0, -0.0, -0.0, -0.0, 0.0, -0.0, -0.0, -0.0, -0.0, -0.0, -0.0, -0.0, -0.0, -0.0, -0.0, -0.0, -0.0, -0.0, -0.0, -0.0, -0.0, 0.0, -0.0, -0.0, -0.0, 0.0, -0.01, 0.01, 2.41, 0.0, -2.41, -0.0, 2.34, 0.04, -2.34, -0.04, 2.35, -0.0, -2.35, 0.0, 2.35, -0.0, -2.35, 0.0, 2.35, 0.0, -2.35, -0.0, 2.35, 0.0, -2.35, -0.0, 2.35, -0.0, -2.35, -0.0, 2.36, -0.0, -2.34, 0.0, 2.36, 0.0, -2.37, 0.01, 2.31, -0.0, -2.37, 0.01, 2.36, -0.01, -2.32, -0.01], "structure": {"cell_A": [[3.04, 0.0, 0.0], [0.0, 5.807, 0.0], [0.0, 0.0, 57.6]], "symbols": "O O Ga Ga O O Ga Ga O O O O Ga Ga O O Ga Ga O O O O Ga Ga O O Ga Ga O O O O Ga Ga O O Ga Ga O O Cr N Cr N Cr N Cr N Cr N Cr N Cr N Cr N Cr N Cr N Cr N Cr N Cr N Cr N Cr N Cr N Cr N Cr N Cr N Cr N Cr N Cr N", "substrate_atoms": 40, "positions_from_the_learned_potential_A": [[1.52, 1.22, 6.7], [1.52, 4.52, 6.72], [3.04, 5.78, 6.98], [1.52, 2.87, 7.58], [3.04, 2.85, 8.64], [3.04, 5.8, 8.87], [1.52, 5.77, 9.88], [3.04, 2.96, 10.59], [1.52, 4.15, 10.72], [1.52, 1.57, 10.79], [0.0, 2.75, 12.61], [3.04, 0.14, 12.7], [1.52, 1.35, 12.78], [0.0, 4.34, 13.59], [1.52, 4.3, 14.63], [1.52, 1.48, 14.71], [0.0, 1.44, 15.75], [1.52, 4.43, 16.56], [0.0, 5.64, 16.64], [0.0, 3.03, 16.72], [1.52, 4.21, 18.55], [1.52, 1.6, 18.64], [0.0, 2.81, 18.72], [1.52, 5.8, 19.53], [0.0, 5.76, 20.57], [0.0, 2.94, 20.65], [1.52, 2.9, 21.69], [3.04, 0.08, 22.5], [1.52, 1.29, 22.58], [1.52, 4.49, 22.67], [3.04, 5.66, 24.51], [3.04, 3.06, 24.59], [1.52, 4.26, 24.64], [0.0, 1.45, 25.45], [1.52, 1.43, 26.5], [1.52, 4.38, 26.59], [3.04, 4.36, 27.61], [1.52, 1.45, 28.42], [3.04, 2.75, 28.53], [3.04, 0.15, 28.54], [3.04, 1.04, 50.9], [1.52, 5.39, 50.9], [3.04, 3.94, 50.9], [1.52, 2.49, 50.9], [1.52, 5.29, 48.86], [3.04, 3.84, 48.86], [1.52, 2.39, 48.86], [3.04, 0.93, 48.86], [3.04, 3.73, 46.81], [1.52, 2.28, 46.81], [3.04, 0.83, 46.81], [1.52, 5.18, 46.81], [1.52, 2.18, 44.77], [3.04, 0.72, 44.77], [1.52, 5.08, 44.77], [3.04, 3.63, 44.77], [3.04, 0.62, 42.73], [1.52, 4.97, 42.73], [3.04, 3.52, 42.73], [1.52, 2.07, 42.73], [1.52, 4.87, 40.68], [3.04, 3.42, 40.68], [1.52, 1.97, 40.68], [3.04, 0.51, 40.68], [3.04, 3.31, 38.64], [1.52, 1.86, 38.64], [3.04, 0.41, 38.64], [1.52, 4.76, 38.64], [1.52, 1.76, 36.6], [3.04, 0.3, 36.6], [1.52, 4.66, 36.6], [3.04, 3.21, 36.6], [3.04, 0.2, 34.55], [1.52, 4.55, 34.55], [3.04, 3.1, 34.55], [1.52, 1.65, 34.55], [1.52, 4.45, 32.51], [3.04, 3.0, 32.51], [1.52, 1.54, 32.51], [3.04, 0.09, 32.51], [3.04, 2.89, 30.47], [1.52, 1.44, 30.47], [3.04, 5.8, 30.47], [1.52, 4.34, 30.47]], "relaxed_positions_A": [[1.52, 1.22, 6.7], [1.52, 4.52, 6.72], [3.04, 5.78, 6.98], [1.52, 2.87, 7.58], [3.04, 2.85, 8.64], [3.04, 5.8, 8.87], [1.52, 5.77, 9.88], [3.04, 2.96, 10.59], [1.52, 4.15, 10.72], [1.52, 1.57, 10.79], [0.0, 2.75, 12.61], [3.04, 0.14, 12.7], [1.52, 1.35, 12.78], [0.0, 4.34, 13.59], [1.52, 4.3, 14.63], [1.52, 1.48, 14.71], [0.0, 1.44, 15.75], [1.52, 4.43, 16.56], [0.0, 5.64, 16.64], [0.0, 3.03, 16.72], [1.52, 4.21, 18.55], [1.52, 1.6, 18.64], [0.0, 2.81, 18.72], [1.52, 5.8, 19.53], [0.0, 5.76, 20.57], [0.0, 2.94, 20.65], [1.52, 2.9, 21.69], [3.04, 0.08, 22.5], [1.52, 1.29, 22.58], [1.52, 4.49, 22.67], [3.04, 5.66, 24.5], [3.04, 3.05, 24.57], [1.52, 4.26, 24.64], [0.0, 1.45, 25.47], [1.52, 1.42, 26.51], [1.52, 4.38, 26.56], [3.04, 4.36, 27.58], [1.52, 1.44, 28.46], [3.04, 2.77, 28.52], [3.04, 0.12, 28.54], [3.04, 1.04, 51.02], [1.52, 5.4, 51.02], [3.04, 3.95, 51.02], [1.52, 2.5, 51.02], [1.52, 5.29, 48.98], [3.04, 3.84, 48.98], [1.52, 2.39, 48.98], [3.04, 0.94, 48.98], [3.04, 3.74, 46.94], [1.52, 2.28, 46.94], [3.04, 0.83, 46.94], [1.52, 5.19, 46.94], [1.52, 2.18, 44.89], [3.04, 0.73, 44.89], [1.52, 5.08, 44.89], [3.04, 3.63, 44.89], [3.04, 0.62, 42.85], [1.52, 4.98, 42.85], [3.04, 3.53, 42.85], [1.52, 2.07, 42.85], [1.52, 4.87, 40.81], [3.04, 3.42, 40.81], [1.52, 1.97, 40.81], [3.04, 0.52, 40.81], [3.04, 3.32, 38.76], [1.52, 1.86, 38.76], [3.04, 0.41, 38.76], [1.52, 4.77, 38.76], [1.52, 1.76, 36.72], [3.04, 0.31, 36.72], [1.52, 4.66, 36.72], [3.04, 3.21, 36.72], [3.04, 0.21, 34.67], [1.52, 4.56, 34.69], [3.04, 3.11, 34.66], [1.52, 1.66, 34.65], [1.52, 4.46, 32.62], [3.04, 3.01, 32.6], [1.52, 1.55, 32.6], [3.04, 0.11, 32.6], [3.04, 2.95, 30.58], [1.52, 1.46, 30.48], [3.04, 5.73, 30.59], [1.52, 4.35, 30.61]], "largest_force_eV_per_A": 0.065}, "notes_on_the_results": {"warnings": ["The slab of Ga₂O₃ carries a field, by which its levels are put 0.13 eV lower at the interface than in its middle. The values are less sure for that.", "In r²SCAN's narrower gaps the two crystals' bands overlap, so charge that passes between them may make the offsets too small."]}, "run_times": ["structure search with the learned potential PET-MAD and D3 (84 atoms): 122 s on 16 vCPUs (Intel Xeon).", "r²SCAN+rVV10 potentials and edges of a bulk crystal in our DFT code, 2 runs (4 to 10 atoms): 5 to 6 s each on 16 vCPUs (AMD EPYC).", "HSE06 band edges of a bulk crystal in our DFT code, 2 runs (4 to 10 atoms): 10 to 26 s each on 16 vCPUs (AMD EPYC, Intel Xeon).", "r²SCAN+rVV10 relaxation of a slab in our DFT code, 3 runs (40 to 84 atoms): 47 to 754 s each on 16 vCPUs (AMD EPYC).", "r²SCAN+rVV10 single point of a slab in our DFT code, 3 runs (40 to 84 atoms): 25 to 191 s each on 16 vCPUs (AMD EPYC)."]}